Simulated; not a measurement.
{"film": "Al3Ti", "about": "The clean faces of a conductor for atomic layer deposition.", "method": "Plane-wave PAW DFT, with no Hubbard U or spin–orbit coupling. rev-vdW-DF2 made the structures, and the other functionals are single points on those. Each energy had a search for lower electronic states, and is extrapolated to no smearing. optB88-vdW is close kin to rev-vdW-DF2, so their agreement shows little, and RPBE has no dispersion, which leaves layered and molecular crystals strained or unbound. Each slab is at least 12 Å thick, with the same ending on both sides and its middle held, and was shaken and relaxed in the face's smallest cell, so no larger reconstruction was searched. optB88-vdW and RPBE have spin on a slab only where rev-vdW-DF2 found a moment. Only up to nine faces with the smallest cells were tried, and none whose two sides can't be alike. Surface energies are at the middle of the range of chemical potentials, whose limits are where the film lies beside its neighbours among the solids that were calculated, by each functional's static energies. The indices are those of a cell with sides of 3.833, 3.833 and 8.610 Å.", "lab_check": "These surface energies and work functions haven't been checked against measurements.", "crystal_in_rev-vdW-DF2": {"space_group": "I4/mmm (139)", "cell_of_the_indices": {"a_Å": 3.833, "b_Å": 3.833, "c_Å": 8.61, "alpha": 90.0, "beta": 90.0, "gamma": 90.0}}, "Al-poor_and_rich_neighbours": {"rev-vdW-DF2": ["TiAl2", "Al"], "r²SCAN+rVV10": ["TiAl2", "Al"], "optB88-vdW": ["TiAl2", "Al"], "RPBE": ["TiAl2", "Al"]}, "faces": [{"face": "(110), ending 2", "outer_planes_as_cut_with_their_depths_in_Å": "Al2 0.0; AlTi 1.4; Al2 2.7; AlTi 4.1", "cell_in_Å²": 23.3, "surface_energy_in_J/m²": {"rev-vdW-DF2": 1.44, "r²SCAN+rVV10": 1.59, "optB88-vdW": 1.31, "RPBE": 1.2}, "rev-vdW-DF2_at_the_Al-poor_and_rich_limits": [1.54, 1.34], "work_function_in_eV": {"rev-vdW-DF2": 4.3, "r²SCAN+rVV10": 4.27, "optB88-vdW": 4.3, "RPBE": 4.08}, "largest_move_in_rev-vdW-DF2_in_Å": 0.19}, {"face": "(001), ending 2", "outer_planes_as_cut_with_their_depths_in_Å": "Al2 0.0; AlTi 2.2; Al2 4.3; AlTi 6.5", "cell_in_Å²": 14.7, "surface_energy_in_J/m²": {"rev-vdW-DF2": 1.5, "r²SCAN+rVV10": 1.65, "optB88-vdW": 1.38, "RPBE": 1.34}, "rev-vdW-DF2_at_the_Al-poor_and_rich_limits": [1.66, 1.34], "work_function_in_eV": {"rev-vdW-DF2": 4.38, "r²SCAN+rVV10": 4.29, "optB88-vdW": 4.38, "RPBE": 4.14}, "largest_move_in_rev-vdW-DF2_in_Å": 0.12}, {"face": "(103), ending 4", "outer_planes_as_cut_with_their_depths_in_Å": "Al 0.0; Al 0.6; Al 1.1; Ti 1.7", "cell_in_Å²": 27.5, "surface_energy_in_J/m²": {"rev-vdW-DF2": 1.65, "r²SCAN+rVV10": 1.82, "optB88-vdW": 1.51, "RPBE": 1.46}, "rev-vdW-DF2_at_the_Al-poor_and_rich_limits": [1.78, 1.52], "work_function_in_eV": {"rev-vdW-DF2": 4.03, "r²SCAN+rVV10": 3.94, "optB88-vdW": 4.04, "RPBE": 3.8}, "largest_move_in_rev-vdW-DF2_in_Å": 0.33, "magnetic_in": ["r²SCAN+rVV10"]}, {"face": "(112)", "outer_planes_as_cut_with_their_depths_in_Å": "Al3Ti 0.0; Al3Ti 2.3; Al3Ti 4.6; Al3Ti 6.9", "cell_in_Å²": 27.6, "surface_energy_in_J/m²": {"rev-vdW-DF2": 1.67, "r²SCAN+rVV10": 1.8, "optB88-vdW": 1.56, "RPBE": 1.38}, "work_function_in_eV": {"rev-vdW-DF2": 4.33, "r²SCAN+rVV10": 4.25, "optB88-vdW": 4.32, "RPBE": 4.07}, "largest_move_in_rev-vdW-DF2_in_Å": 0.19, "magnetic_in": ["r²SCAN+rVV10"]}, {"face": "(101), ending 1", "outer_planes_as_cut_with_their_depths_in_Å": "Al 0.0; Al 0.9; Ti 1.8; Al 2.6", "cell_in_Å²": 18.1, "surface_energy_in_J/m²": {"rev-vdW-DF2": 1.7, "r²SCAN+rVV10": 1.88, "optB88-vdW": 1.57, "RPBE": 1.48}, "rev-vdW-DF2_at_the_Al-poor_and_rich_limits": [1.77, 1.64], "work_function_in_eV": {"rev-vdW-DF2": 4.13, "r²SCAN+rVV10": 4.06, "optB88-vdW": 4.15, "RPBE": 3.91}, "largest_move_in_rev-vdW-DF2_in_Å": 0.41}, {"face": "(211), ending 4", "outer_planes_as_cut_with_their_depths_in_Å": "Al 0.0; Al 0.4; Al 0.8; Ti 1.3", "cell_in_Å²": 37.6, "surface_energy_in_J/m²": {"rev-vdW-DF2": 1.71, "r²SCAN+rVV10": 1.89, "optB88-vdW": 1.57, "RPBE": 1.48}, "rev-vdW-DF2_at_the_Al-poor_and_rich_limits": [1.8, 1.61], "work_function_in_eV": {"rev-vdW-DF2": 4.38, "r²SCAN+rVV10": 4.33, "optB88-vdW": 4.39, "RPBE": 4.15}, "largest_move_in_rev-vdW-DF2_in_Å": 0.21}, {"face": "(213), ending 1", "outer_planes_as_cut_with_their_depths_in_Å": "Al 0.0; Al 0.4; Ti 0.7; Al 1.1", "cell_in_Å²": 43.0, "surface_energy_in_J/m²": {"rev-vdW-DF2": 1.74, "r²SCAN+rVV10": 1.89, "optB88-vdW": 1.61, "RPBE": 1.48}, "rev-vdW-DF2_at_the_Al-poor_and_rich_limits": [1.76, 1.71], "work_function_in_eV": {"rev-vdW-DF2": 4.16, "r²SCAN+rVV10": 4.09, "optB88-vdW": 4.16, "RPBE": 3.91}, "largest_move_in_rev-vdW-DF2_in_Å": 0.35, "magnetic_in": ["r²SCAN+rVV10"]}, {"face": "(213), ending 4", "outer_planes_as_cut_with_their_depths_in_Å": "Al 0.0; Al 0.4; Al 0.7; Ti 1.1", "cell_in_Å²": 43.0, "surface_energy_in_J/m²": {"rev-vdW-DF2": 1.76, "r²SCAN+rVV10": 1.93, "optB88-vdW": 1.63, "RPBE": 1.51}, "rev-vdW-DF2_at_the_Al-poor_and_rich_limits": [1.85, 1.68], "work_function_in_eV": {"rev-vdW-DF2": 4.33, "r²SCAN+rVV10": 4.27, "optB88-vdW": 4.33, "RPBE": 4.08}, "largest_move_in_rev-vdW-DF2_in_Å": 0.28, "magnetic_in": ["r²SCAN+rVV10"]}, {"face": "(101), ending 4", "outer_planes_as_cut_with_their_depths_in_Å": "Al 0.0; Al 0.9; Al 1.8; Ti 2.6", "cell_in_Å²": 18.1, "surface_energy_in_J/m²": {"rev-vdW-DF2": 1.79, "r²SCAN+rVV10": 2.02, "optB88-vdW": 1.65, "RPBE": 1.6}, "rev-vdW-DF2_at_the_Al-poor_and_rich_limits": [1.99, 1.59], "work_function_in_eV": {"rev-vdW-DF2": 4.69, "r²SCAN+rVV10": 4.68, "optB88-vdW": 4.7, "RPBE": 4.47}, "largest_move_in_rev-vdW-DF2_in_Å": 0.23}, {"face": "(103), ending 1", "outer_planes_as_cut_with_their_depths_in_Å": "Al 0.0; Al 0.6; Ti 1.1; Al 1.7", "cell_in_Å²": 27.5, "surface_energy_in_J/m²": {"rev-vdW-DF2": 1.86, "r²SCAN+rVV10": 2.05, "optB88-vdW": 1.72, "RPBE": 1.62}, "rev-vdW-DF2_at_the_Al-poor_and_rich_limits": [1.9, 1.81], "work_function_in_eV": {"rev-vdW-DF2": 4.46, "r²SCAN+rVV10": 4.42, "optB88-vdW": 4.47, "RPBE": 4.22}, "largest_move_in_rev-vdW-DF2_in_Å": 0.45}, {"face": "(100)", "outer_planes_as_cut_with_their_depths_in_Å": "Al3Ti 0.0; Al3Ti 1.9; Al3Ti 3.8; Al3Ti 5.8", "cell_in_Å²": 33.0, "surface_energy_in_J/m²": {"rev-vdW-DF2": 1.95, "r²SCAN+rVV10": 2.14, "optB88-vdW": 1.84, "RPBE": 1.67}, "work_function_in_eV": {"rev-vdW-DF2": 4.53, "r²SCAN+rVV10": 4.47, "optB88-vdW": 4.53, "RPBE": 4.27}, "largest_move_in_rev-vdW-DF2_in_Å": 0.08}, {"face": "(213), ending 2", "outer_planes_as_cut_with_their_depths_in_Å": "Al 0.0; Ti 0.4; Al 0.7; Al 1.1", "cell_in_Å²": 43.0, "surface_energy_in_J/m²": {"rev-vdW-DF2": 2.0, "r²SCAN+rVV10": 2.15, "optB88-vdW": 1.87, "RPBE": 1.71}, "rev-vdW-DF2_at_the_Al-poor_and_rich_limits": [1.97, 2.03], "work_function_in_eV": {"rev-vdW-DF2": 4.3, "r²SCAN+rVV10": 4.26, "optB88-vdW": 4.3, "RPBE": 4.04}, "largest_move_in_rev-vdW-DF2_in_Å": 0.21, "magnetic_in": ["r²SCAN+rVV10"]}, {"face": "(211), ending 1", "outer_planes_as_cut_with_their_depths_in_Å": "Al 0.0; Al 0.4; Ti 0.8; Al 1.3", "cell_in_Å²": 37.6, "surface_energy_in_J/m²": {"rev-vdW-DF2": 2.01, "r²SCAN+rVV10": 2.2, "optB88-vdW": 1.86, "RPBE": 1.74}, "rev-vdW-DF2_at_the_Al-poor_and_rich_limits": [2.04, 1.97], "work_function_in_eV": {"rev-vdW-DF2": 4.47, "r²SCAN+rVV10": 4.44, "optB88-vdW": 4.48, "RPBE": 4.25}, "largest_move_in_rev-vdW-DF2_in_Å": 4.61, "magnetic_in": ["r²SCAN+rVV10"], "doubt": "Its atoms moved far, so it's no longer the ending that was cut."}, {"face": "(211), ending 2", "outer_planes_as_cut_with_their_depths_in_Å": "Al 0.0; Ti 0.4; Al 0.8; Al 1.3", "cell_in_Å²": 37.6, "surface_energy_in_J/m²": {"rev-vdW-DF2": 2.06, "r²SCAN+rVV10": 2.2, "optB88-vdW": 1.93, "RPBE": 1.76}, "rev-vdW-DF2_at_the_Al-poor_and_rich_limits": [2.03, 2.09], "work_function_in_eV": {"rev-vdW-DF2": 4.06, "r²SCAN+rVV10": 3.96, "optB88-vdW": 4.07, "RPBE": 3.8}, "largest_move_in_rev-vdW-DF2_in_Å": 0.19, "magnetic_in": ["r²SCAN+rVV10"]}, {"face": "(102)", "outer_planes_as_cut_with_their_depths_in_Å": "Al3Ti 0.0; Al3Ti 1.4; Al3Ti 2.9; Al3Ti 4.3", "cell_in_Å²": 44.2, "surface_energy_in_J/m²": {"rev-vdW-DF2": 2.07, "r²SCAN+rVV10": 2.22, "optB88-vdW": 1.94, "RPBE": 1.8}, "work_function_in_eV": {"rev-vdW-DF2": 4.16, "r²SCAN+rVV10": 4.08, "optB88-vdW": 4.17, "RPBE": 3.89}, "largest_move_in_rev-vdW-DF2_in_Å": 0.37, "magnetic_in": ["r²SCAN+rVV10"]}, {"face": "(213), ending 3", "outer_planes_as_cut_with_their_depths_in_Å": "Ti 0.0; Al 0.4; Al 0.7; Al 1.1", "cell_in_Å²": 43.0, "surface_energy_in_J/m²": {"rev-vdW-DF2": 2.25, "r²SCAN+rVV10": 2.39, "optB88-vdW": 2.13, "RPBE": 1.91}, "rev-vdW-DF2_at_the_Al-poor_and_rich_limits": [2.16, 2.33], "work_function_in_eV": {"rev-vdW-DF2": 3.89, "r²SCAN+rVV10": 3.77, "optB88-vdW": 3.88, "RPBE": 3.58}, "largest_move_in_rev-vdW-DF2_in_Å": 0.18, "magnetic_in": ["r²SCAN+rVV10"]}, {"face": "(101), ending 2", "outer_planes_as_cut_with_their_depths_in_Å": "Al 0.0; Ti 0.9; Al 1.8; Al 2.6", "cell_in_Å²": 18.1, "surface_energy_in_J/m²": {"rev-vdW-DF2": 2.27, "r²SCAN+rVV10": 2.45, "optB88-vdW": 2.14, "RPBE": 1.98}, "rev-vdW-DF2_at_the_Al-poor_and_rich_limits": [2.21, 2.34], "work_function_in_eV": {"rev-vdW-DF2": 4.51, "r²SCAN+rVV10": 4.55, "optB88-vdW": 4.52, "RPBE": 4.26}, "largest_move_in_rev-vdW-DF2_in_Å": 0.1, "magnetic_in": ["r²SCAN+rVV10"]}, {"face": "(211), ending 3", "outer_planes_as_cut_with_their_depths_in_Å": "Ti 0.0; Al 0.4; Al 0.8; Al 1.3", "cell_in_Å²": 37.6, "surface_energy_in_J/m²": {"rev-vdW-DF2": 2.32, "r²SCAN+rVV10": 2.47, "optB88-vdW": 2.19, "RPBE": 1.99}, "rev-vdW-DF2_at_the_Al-poor_and_rich_limits": [2.22, 2.41], "work_function_in_eV": {"rev-vdW-DF2": 3.81, "r²SCAN+rVV10": 3.72, "optB88-vdW": 3.81, "RPBE": 3.51}, "largest_move_in_rev-vdW-DF2_in_Å": 0.24, "magnetic_in": ["r²SCAN+rVV10"]}, {"face": "(103), ending 2", "outer_planes_as_cut_with_their_depths_in_Å": "Al 0.0; Ti 0.6; Al 1.1; Al 1.7", "cell_in_Å²": 27.5, "surface_energy_in_J/m²": {"rev-vdW-DF2": 2.35, "r²SCAN+rVV10": 2.54, "optB88-vdW": 2.23, "RPBE": 2.06}, "rev-vdW-DF2_at_the_Al-poor_and_rich_limits": [2.31, 2.39], "work_function_in_eV": {"rev-vdW-DF2": 4.34, "r²SCAN+rVV10": 4.23, "optB88-vdW": 4.35, "RPBE": 4.05}, "largest_move_in_rev-vdW-DF2_in_Å": 0.2, "magnetic_in": ["r²SCAN+rVV10"]}, {"face": "(001), ending 1", "outer_planes_as_cut_with_their_depths_in_Å": "AlTi 0.0; Al2 2.2; AlTi 4.3; Al2 6.5", "cell_in_Å²": 14.7, "surface_energy_in_J/m²": {"rev-vdW-DF2": 2.4, "r²SCAN+rVV10": 2.54, "optB88-vdW": 2.3, "RPBE": 2.07}, "rev-vdW-DF2_at_the_Al-poor_and_rich_limits": [2.24, 2.57], "work_function_in_eV": {"rev-vdW-DF2": 4.45, "r²SCAN+rVV10": 4.17, "optB88-vdW": 4.43, "RPBE": 4.15}, "largest_move_in_rev-vdW-DF2_in_Å": 0.09, "magnetic_in": ["r²SCAN+rVV10"]}, {"face": "(110), ending 1", "outer_planes_as_cut_with_their_depths_in_Å": "AlTi 0.0; Al2 1.4; AlTi 2.7; Al2 4.1", "cell_in_Å²": 23.3, "surface_energy_in_J/m²": {"rev-vdW-DF2": 2.44, "r²SCAN+rVV10": 2.63, "optB88-vdW": 2.32, "RPBE": 2.12}, "rev-vdW-DF2_at_the_Al-poor_and_rich_limits": [2.34, 2.54], "work_function_in_eV": {"rev-vdW-DF2": 4.31, "r²SCAN+rVV10": 4.27, "optB88-vdW": 4.31, "RPBE": 4.0}, "largest_move_in_rev-vdW-DF2_in_Å": 0.09, "magnetic_in": ["r²SCAN+rVV10"]}, {"face": "(103), ending 3", "outer_planes_as_cut_with_their_depths_in_Å": "Ti 0.0; Al 0.6; Al 1.1; Al 1.7", "cell_in_Å²": 27.5, "surface_energy_in_J/m²": {"rev-vdW-DF2": 2.63, "r²SCAN+rVV10": 2.76, "optB88-vdW": 2.5, "RPBE": 2.3}, "rev-vdW-DF2_at_the_Al-poor_and_rich_limits": [2.5, 2.76], "work_function_in_eV": {"rev-vdW-DF2": 3.54, "r²SCAN+rVV10": 3.43, "optB88-vdW": 3.54, "RPBE": 3.19}, "largest_move_in_rev-vdW-DF2_in_Å": 0.16, "largest_moment_in_rev-vdW-DF2_in_μB": 0.42, "magnetic_in": ["rev-vdW-DF2", "r²SCAN+rVV10", "optB88-vdW", "RPBE"]}, {"face": "(101), ending 3", "outer_planes_as_cut_with_their_depths_in_Å": "Ti 0.0; Al 0.9; Al 1.8; Al 2.6", "cell_in_Å²": 18.1, "surface_energy_in_J/m²": {"rev-vdW-DF2": 2.81, "r²SCAN+rVV10": 2.97, "optB88-vdW": 2.7, "RPBE": 2.45}, "rev-vdW-DF2_at_the_Al-poor_and_rich_limits": [2.62, 3.01], "work_function_in_eV": {"rev-vdW-DF2": 3.39, "r²SCAN+rVV10": 3.32, "optB88-vdW": 3.38, "RPBE": 3.0}, "largest_move_in_rev-vdW-DF2_in_Å": 0.15, "magnetic_in": ["r²SCAN+rVV10"]}], "lowest": {"rev-vdW-DF2": "(110), ending 2", "r²SCAN+rVV10": "(110), ending 2", "optB88-vdW": "(110), ending 2", "RPBE": "(110), ending 2"}, "lowest_slab_in_rev-vdW-DF2": {"cell": {"a_Å": 5.087, "b_Å": 5.421, "c_Å": 27.0, "alpha": 90.0, "beta": 90.0, "gamma": 122.196}, "fractional_positions": "Al 0.5000 0.9999 0.2249; Al 0.5000 0.4999 0.2249; Ti 0.0000 0.4999 0.2715; Al 0.0000 0.9999 0.2655; Al 0.5000 0.4999 0.3231; Al 0.5000 0.9999 0.3231; Ti 0.0000 0.0000 0.3732; Al 0.0000 0.5000 0.3722; Al 0.5000 0.0000 0.4230; Al 0.5000 0.5000 0.4230; Ti 0.0000 0.5000 0.4732; Al 0.0000 0.0000 0.4732; Al 0.5000 0.5000 0.5234; Al 0.5000 0.0000 0.5234; Ti 0.0000 0.0001 0.5732; Al 0.0000 0.5002 0.5742; Al 0.4999 0.0001 0.6233; Al 0.4999 0.5001 0.6233; Ti 0.9998 0.4999 0.6749; Al 0.9998 0.0000 0.6809; Al 0.4998 0.5001 0.7215; Al 0.4998 0.0000 0.7215"}, "run_times": ["rev-vdW-DF2 relaxation of a slab, 23 runs (14 to 40 atoms): 12 to 117 s each on 16 vCPUs (AMD EPYC).", "rev-vdW-DF2 single point, with a search for lower electronic states, 23 runs (14 to 40 atoms): 27 to 254 s each on 16 vCPUs (AMD EPYC).", "r²SCAN+rVV10 single point, with a search for lower electronic states, 23 runs (14 to 40 atoms): 37 to 393 s each on 16 vCPUs (AMD EPYC).", "optB88-vdW single point, with a search for lower electronic states, 23 runs (14 to 40 atoms): 6 to 63 s each on 16 vCPUs (AMD EPYC).", "RPBE single point, with a search for lower electronic states, 23 runs (14 to 40 atoms): 5 to 55 s each on 16 vCPUs (AMD EPYC)."]}